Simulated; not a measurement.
{"reaction": "WOCl4 + SiH(CH3)3 → WH(O)Cl3 + SiCl(CH3)3", "what": "Exchange of ligands in the gas: Cl on W changes places with H on the Si of SiH(CH3)3.", "about": "One reaction of two uncharged molecules in the gas. The first is a precursor for atomic layer or chemical vapour deposition, a fragment of one or the product of its earlier exchanges, and the other a co-reactant, etchant, by-product or radical that it may meet. Such reactions run where doses overlap, and are only analogues of those on a surface. The reaction was listed by rule, so the same pair may react faster in another way, and its molecules may never have been made. Each is taken as a monomer, though some, such as BH3 and many of Al's, dimerise. Formulas show which atoms are joined, and no multiple bonds.", "method": {"program": "PySCF 2.15.1, in Gaussian basis sets with density fitting. Elements beyond Kr have scalar-relativistic core potentials, and lighter ones no relativity.", "search": "The learned potential OrbMol-v2 searched each molecule's shapes, conformers and spins. It sought the path from random guesses with the bonds half made, and by drawing the free molecules together, and followed each saddle down on both sides. Isomers of one complex are taken to interconvert freely.", "structures": "The lowest few forms of each molecule and the lowest path's saddles were relaxed in ωB97X-D3(BJ), in def2-TZVP with def2-SVP on C and H. So were that path's intermediates, and the reactants' complex and the deepest one where the potential binds them by over 34 kJ/mol, in one whole spin. That functional also gave the harmonic vibrations (by finite differences), the dipoles, the Mayer bond orders and the Hirshfeld charges, whose free atoms are spherical, spin-restricted Hartree–Fock ones.", "energies": "Single points on those structures in def2-TZVPD, with no counterpoise correction. ωB97M-V is the main method, and each molecule has the spin that is lowest in it. Open shells are unrestricted, and so is a singlet saddle, pair's complex or molecule with a partly filled d shell, where ωB97X-D3(BJ) finds that lower. Those states were tested for stability only in that functional, from which the others start. The d⁰ molecules of Cr, Ru and Os were tested too, unless a doubt says otherwise, but are taken as open shells only where all four functionals prefer that by 8 kJ/mol or more, since exact exchange favours it. Other singlet molecules are restricted and untested. r²SCAN has no exact exchange, and usually puts barriers too low. Spin–orbit coupling is left out, but for the levels of free O, OH and halogen atoms, which are from separate first-order PBE0 runs in our DFT code.", "CCSD(T)": "On restricted Hartree–Fock orbitals with a frozen core, in def2-TZVPP, plus MP2's change on going to def2-QZVPP. It isn't extrapolated to a complete basis. Transition metals' outer s and p shells, and the d shells of Ga to Br and In to I, are correlated in these valence bases with no counterpoise correction, which overbinds their saddles and complexes (by up to 26 kJ/mol, or 39%, in a few tests in MP2).", "thermal_terms": "Ideal gases at 1 bar, of rigid rotors with unscaled harmonic vibrations, each in one conformer. The entropy of modes under about 100 cm⁻¹ is damped by Grimme's formula. All the methods share these terms.", "rates": "Transition-state theory from the free reactants over each saddle, with Eckart's tunnelling. That is in series with their meeting, as hard spheres 5 Å across, and with the products' parting, by detailed balance with such a meeting (or for a single product, with its falling apart at kT/h). They're forward rates, in the limit of high pressure, with any complex in a steady state. An error of 10 kJ/mol changes one eightfold at 300 °C. The shared entropies' error can be tenfold too, and isn't in the spread."}, "known_errors": ["Against measurements on small molecules, ωB97M-V missed three of our five marks. Its reaction enthalpies are off by 7 kJ/mol on average (8%) in 27 cases with no transition metal, which passed, and by 20 (24%) in 14 with one, which missed. Its 16 rates of abstraction are off threefold on average, which passed. Its 12 other rates are off twentyfold, and their changes between like cases by 106%, which missed. The worst are its only two of transition metals: Ti(NMe2)4 with NH3 is ten million times too slow, for no known reason, and Fe(CO)4 with H2, which changes spin, 20,000 times too fast. Its 20 activation energies are off by 7 kJ/mol (42%), which missed. In that order CCSD(T), which lacks that Ti case, is off by 6%, 16%, elevenfold, eightfold and 21%. Four more cases have no calculated rate. Nearly all the rates are of silanes and germanes, and none is of Mo, W, Ru, Rh or Ir, nor of an exchange between centres, a silylation, an addition to an oxo or a transfer of O.", "In 47 random cases with a rate, most of them small, a separate search from other random starts gave one over ten times higher in 1 (2%), by 300,000 times, and over ten times lower in 2.", "DFT refines only the potential's lowest saddle for a stage, unless that fails. "], "molecules": {"WOCl4": {"spin": "singlet", "reacting_bonds": ["W–Cl 2.28 Å, order 1.10"], "charges_e": ["W +0.69"], "dipole_D": 0.46, "symmetry_number": 4}, "SiH(CH3)3": {"spin": "singlet", "reacting_bonds": ["Si–H 1.49 Å, order 0.94"], "charges_e": ["Si +0.36"], "dipole_D": 0.64, "symmetry_number": 3}, "WH(O)Cl3": {"spin": "singlet", "reacting_bonds": ["W–H 1.69 Å, order 0.91"], "charges_e": ["W +0.64"], "dipole_D": 0.66, "symmetry_number": 1}, "SiCl(CH3)3": {"spin": "singlet", "reacting_bonds": ["Si–Cl 2.08 Å, order 1.09"], "charges_e": ["Si +0.39"], "dipole_D": 2.32, "symmetry_number": 3}}, "reaction_enthalpy_at_298_K_kJ_mol": {"ωB97M-V": -45.5, "PW6B95-D3(BJ)": -33.3, "PBE0-D3(BJ)": -36.8, "r²SCAN-D4": -29.0, "CCSD(T)": -37.1, "range": "16.5 kJ/mol, 45% of their mean size", "signs": "agree"}, "of_which_zero_point_kJ_mol": 0.7, "reaction_entropy_at_298_K_J_mol_K": 17.2, "ωB97M-V_reaction_free_energy_at_1_bar_kJ_mol": {"100 °C": -52.0, "200 °C": -53.9, "300 °C": -55.9, "400 °C": -57.8}, "paths": [{"whole_spin": "singlet", "tries": 128, "path": "The lowest found. A lower one may exist.", "stages": [{"saddle_between": "the reactants' complex and the products' complex, by descents on the potential, whose saddle is like this one", "imaginary_mode_cm-1": "141i", "enthalpy_over_the_free_reactants_at_298_K_kJ_mol": {"ωB97M-V": 45.6, "PW6B95-D3(BJ)": 43.3, "PBE0-D3(BJ)": 44.2, "r²SCAN-D4": 54.0, "range": "10.7 kJ/mol, 23% of their mean size", "signs": "agree"}, "of_which_zero_point_kJ_mol": 4.4, "entropy_at_298_K_J_mol_K": -171.6, "parting": ["W–Cl 2.55 Å, order 0.55", "Si–H 1.74 Å, order 0.32"], "forming": ["W–H 1.77 Å, order 0.55", "Si–Cl 2.54 Å, order 0.46"], "other_bonds_between_the_two": ["W–Si 3.22 Å, order 0.15"], "charge_on_the_first_reactants_atoms_e": -0.13, "structure_Å": "W 0.00 0.00 0.00; Cl 1.53 -1.23 -1.12; Cl -0.14 1.46 -2.09; Cl 1.37 1.68 0.77; Cl -1.92 -0.93 -0.82; O -0.12 -0.74 1.50; C -1.89 3.20 1.38; H -2.36 4.20 1.43; H -0.98 3.22 2.00; H -2.59 2.46 1.80; Si -1.48 2.84 -0.42; H -1.19 1.28 0.30; C -3.04 2.52 -1.36; H -3.45 1.53 -1.12; H -3.79 3.28 -1.05; H -2.89 2.58 -2.44; C -0.42 4.26 -0.99; H -0.83 5.19 -0.55; H -0.40 4.34 -2.08; H 0.61 4.14 -0.63"}], "lowest_complexes_found": [{"what": "the reactants' complex", "enthalpy_over_the_free_reactants_at_298_K_kJ_mol": {"ωB97M-V": -37.3, "PW6B95-D3(BJ)": -41.0, "PBE0-D3(BJ)": -40.3, "r²SCAN-D4": -35.0, "range": "6.0 kJ/mol, 16% of their mean size", "signs": "agree"}, "entropy_at_298_K_J_mol_K": -154.1, "parting": ["W–Cl 2.30 Å, order 1.06", "Si–H 1.50 Å, order 0.67"], "forming": ["W–H 2.13 Å, order 0.21", "Si–Cl 3.58 Å, order 0.00"], "charge_on_the_first_reactants_atoms_e": -0.08}]}], "rates": {"°C": [100, 200, 300, 400], "log10_rate_constant_cm3_per_molecule_and_s": {"ωB97M-V": [-21.8, -20.4, -19.4, -18.7], "PW6B95-D3(BJ)": [-21.5, -20.1, -19.2, -18.5], "PBE0-D3(BJ)": [-21.6, -20.2, -19.3, -18.6], "r²SCAN-D4": [-23.0, -21.3, -20.2, -19.4], "range": [1.5, 1.2, 1.0, 0.9]}, "ωB97M-V_log10_chance_per_collision": [-12.3, -10.9, -10.0, -9.3], "ωB97M-V_limited_at_300_°C_by": "a saddle", "ωB97M-V_tunnelling_factor_at_the_highest_saddle": [1.0, 1.0, 1.0, 1.0]}, "run_times": ["search over shapes, conformers and spins, with the learned potential OrbMol-v2, 4 runs (6 to 14 atoms): 17 to 29 s each on 4 vCPUs (AMD EPYC, Intel Xeon).", "ωB97X-D3(BJ) relaxations and vibrations, and single points in four functionals, in PySCF, 3 runs (6 to 14 atoms): 228 to 356 s each on 8 vCPUs (AMD EPYC, Intel Xeon).", "ωB97X-D3(BJ) relaxations and vibrations, and single points in four functionals, in PySCF (14 atoms): 213 s on 4 vCPUs (AMD EPYC).", "search for a reaction's path, with the learned potential OrbMol-v2, 2 runs (20 atoms): 322 to 412 s each on 16 vCPUs (Intel Xeon).", "ωB97X-D3(BJ) saddle search and vibrations, and single points in four functionals, in PySCF (20 atoms): 2,358 s on 16 vCPUs (AMD EPYC).", "ωB97X-D3(BJ) relaxation of a complex, its vibrations, and single points in four functionals, in PySCF (20 atoms): 1,845 s on 16 vCPUs (AMD EPYC).", "CCSD(T) in a triple-zeta basis, and MP2 in that and a quadruple-zeta one, in PySCF, 3 runs (6 to 14 atoms): 477 to 892 s each on 8 vCPUs (AMD EPYC, Intel Xeon).", "CCSD(T) in a triple-zeta basis, and MP2 in that and a quadruple-zeta one, in PySCF (14 atoms): 504 s on 16 vCPUs (AMD EPYC)."]}